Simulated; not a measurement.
{"formula": "NaGd(SO4)2", "space_group": "P2_1/m", "property": "Bader charges", "method": {"name": "r²SCAN, with Bader's analysis of the density", "program": "our DFT code", "known_error": "In our tests on over 100 crystals, our DFT code's and VASP's mean charges of an element differed by 0.01 e in the median, and by about 0.3 e at most, in perchlorates, where our DFT code's match a calculation with all the electrons."}, "notes": ["A Bader charge is not an oxidation state: in a salt it's usually smaller, and in an alloy it also counts how the atoms share the space.", "Our own script averages the atoms' charges, and gives any maximum of the density on a bond between two like atoms of a non-metal or metalloid to those atoms.", "The remaining notes are on the crystal's structure and ground state.", "The gap in r²SCAN is typically 20 to 30% too narrow, by our tests.", "r²SCAN can choose the wrong magnetic order, or give one to a crystal that really has none."], "caution": "The crystal's structure or ground state is in some doubt; see the notes after the results.", "structure": {"cell": {"a": 4.707, "b": 6.968, "c": 9.531, "beta": 97.14}, "sites": [["Na", "2e", 0.1418, 0.25, 0.343], ["Gd", "2e", 0.1536, 0.25, 0.8174], ["S", "2e", 0.6419, 0.25, 0.0725], ["S", "2e", 0.6677, 0.25, 0.5824], ["O", "2e", 0.3276, 0.25, 0.0696], ["O", "2e", 0.3645, 0.25, 0.6115], ["O", "2e", 0.6762, 0.25, 0.431], ["O", "2e", 0.6957, 0.25, 0.9204], ["O", "4f", 0.1814, 0.5814, 0.3458], ["O", "4f", 0.2286, 0.579, 0.8556]], "relaxed_in": "r²SCAN", "starting_structure": "a guess, made by putting other elements into another crystal's structure, and relaxing or resizing it with learned potentials"}, "values": {"mean_charges_e": {"Na": 0.91, "Gd": 2.31, "S": 4.09, "O": -1.43}, "mean_basin_volumes_Å3": {"Na": 8.7, "Gd": 14.3, "S": 3.4, "O": 15.7}}, "ground_state": {"method": "r²SCAN", "program": "our DFT code", "energy_above_hull_meV_per_atom": 0, "magnetic_order": "ferromagnetic", "kind_of_order_is_decided_in_this_method": false}, "notes_on_the_results": {"notes": ["The remaining notes are on the crystal's structure and ground state.", "The magnetic order is undecided, since the lowest states are too close to rank with confidence."]}, "run_times": {"this_property": ["Our DFT code, r²SCAN single point with Bader charges (24 atoms, 126 k-points, spin-polarised): 62 s on 16 vCPUs (Intel Xeon)."]}}